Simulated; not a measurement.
{"formula": "Ca4Rh7P6", "space_group": "Im-3m", "property": "orbital make-up of the electronic states", "method": {"name": "r²SCAN, with Löwdin's projections of the states", "program": "our DFT code", "known_error": "In our tests on 61 crystals, our DFT code and VASP agreed within 0.05 eV on a centre and 1 point on a share nine times in ten, but another choice of orbitals often changes a share by 10 to 60% of itself, and typically moves a centre by 0.1 eV, or by 0.3 for an early metal's d and 0.7 for a metal's p."}, "notes": ["Our DFT code projects the states on free atoms' orbitals, made orthogonal by Löwdin's method, and our own script averages over energy, so counts and shares are approximate.", "A shell's centre is the mean energy of the middle 80% of its filled states, over all its element's atoms, and its marks are the means around their 10% and 90% points. Its count includes its share of the bonds, so a formally empty shell has one too.", "Energies are from the Fermi level, and states are counted down to −12 eV, or −17 for P 3p. A shell may have gaps between its marks, so its centre is a mean and needn't be a level. Weight in a distant band can pull a mark far out, and the centre too.", "Densities of states are of both spins, and are converged to about 5%, except beside narrow peaks and in dips. Those at the Fermi level are averaged over about 0.1 eV, so beside a steep edge they take in its tail.", "The rest of the states lies in shells that aren't named, such as most elements' outer s, or in no orbital, as between the atoms. Most metals' empty p shells aren't projected on, so their neighbours' counts and shares take in part of that weight.", "The empty d shell of Ca is projected on for the shares, and not for the counts.", "The d shell of Ca is wide enough to take in part of the neighbours' states, so its weight at the Fermi level can be too high."], "values": {"filled_shells": {"Rh 4d": {"electrons_per_atom": 8.4, "centre_eV": -2.88, "lower_mark_eV": -5.3, "upper_mark_eV": -1.3}, "P 3p": {"electrons_per_atom": 3.8, "centre_eV": -4.16, "lower_mark_eV": -6.2, "upper_mark_eV": -1.2}}, "states_at_the_fermi_level_per_eV_per_atom": 0.42, "mean_states_per_eV_per_atom_in_ranges_from_the_fermi_level": {"−1.5 to 0 eV": 0.5, "−0.3 to 0 eV": 0.46, "0 to 0.3 eV": 0.36, "0 to 1.5 eV": 0.39}, "shares_at_the_fermi_level_percent": {"Rh 4d": 54, "P 3p": 23, "Ca 3d": 10, "the rest": 12}, "states_at_the_fermi_level_per_eV_per_atom_of_its_element": {"Ca 3d": 0.18, "Rh 4d": 0.55, "P 3p": 0.28}}, "structure": {"cell": {"a": 8.137}, "sites": [["Ca", "8c", 0.25, 0.25, 0.25], ["Rh", "2a", 0, 0, 0], ["Rh", "12d", 0.25, 0, 0.5], ["P", "12e", 0.3304, 0, 0]], "relaxed_in": "r²SCAN", "starting_structure": "a guess, made by putting other elements into another crystal's structure, and relaxing or resizing it with learned potentials"}, "ground_state": {"method": "r²SCAN", "program": "our DFT code", "energy_above_hull_meV_per_atom": 104, "magnetic_order": "none"}, "notes_on_the_results": {"notes": ["Within 1.5 eV of the Fermi level the density of states, per eV and atom and averaged over about 0.1 eV, is highest (1.45) at the lower end of that range. Within 1.5 eV of the Fermi level it is lowest (0.24) at +0.45 eV."]}, "run_times": {"this_property": ["Our DFT code, r²SCAN single point with density of states, 2 runs (17 atoms, 6×6×6 k-mesh, 12×12×12 k-mesh for the density of states): 15 to 17 s each on 16 vCPUs (Intel Xeon).", "Of these, the runs added for the analysis of the shells (methods run: r²SCAN) used 4.5 vCPU-minutes.", "Of these, the runs added for the analysis of the Fermi level (methods run: r²SCAN) used 4.0 vCPU-minutes.", "A calculation may also rest on runs that weren't added for it."]}}